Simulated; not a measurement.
{"formula": "Cu6WSiS8", "space_group": "P6_3mc", "property": "elastic stiffness", "method": {"name": "r²SCAN, from the stresses under strains of about 1% with the atoms relaxed, at 0 K", "program": "dft", "known_error": "In our tests of r²SCAN on semiconductors and insulators without moments, the bulk modulus was typically 6% from the measured one (167 crystals), and the shear modulus 4%, mostly too high (57)."}, "notes": ["The constants are the independent ones, in Voigt's notation, with x along a and y in the plane of a and b.", "The first three moduli are a polycrystal's, as Hill's means of Reuss's and Voigt's bounds, and they give the sound speeds and the Debye temperature. The hydrostatic bulk modulus is a single crystal's, in the limit of zero pressure. The minimum conductivity is Cahill's estimate of what vibrations alone would carry in the same solid fully disordered, at high temperature, and isn't the crystal's.", "An elastically stable crystal can still have unstable vibrations.", "The values leave out spin–orbit coupling.", "The remaining notes are on the crystal's structure and ground state.", "r²SCAN puts Cu's and Ag's filled d levels too high, so such a compound's gap is typically 0.6 to 1.1 eV too narrow, and can close."], "structure": {"cell": {"a": 7.459, "c": 12.28}, "sites": [["Cu", "6c", 0.1599, 0.8401, 0], ["Cu", "6c", 0.4962, 0.5038, 0.2494], ["W", "2b", "1/3", "2/3", 0.8773], ["Si", "2a", 0, 0, 0.246], ["S", "2a", 0, 0, 0.4205], ["S", "2b", "1/3", "2/3", 0.6939], ["S", "6c", 0.1581, 0.8419, 0.1864], ["S", "6c", 0.4982, 0.5018, 0.9377]], "relaxed_in": "r²SCAN", "starting_structure": "a guess, made by putting other elements into another crystal's structure, and relaxing or resizing it with learned potentials"}, "values": {"bulk_modulus_GPa": 68.0, "shear_modulus_GPa": 28.5, "young_modulus_GPa": 75.0, "poisson_ratio": 0.32, "elastically_stable": true, "elastic_constants_GPa": {"C11": 104, "C12": 50.1, "C13": 44.8, "C33": 124, "C44": 26.1}, "density_g_per_cm3": 4.77, "hydrostatic_bulk_modulus_GPa": 67.9, "bulk_modulus_bounds_GPa": [67.9, 68.1], "shear_modulus_bounds_GPa": [28.2, 28.8], "universal_anisotropy_index": 0.1, "bulk_over_shear_modulus": 2.39, "young_moduli_along_x_y_z_GPa": [75.2, 75.2, 98.5], "linear_compressibilities_along_x_y_z_per_TPa": [5.24, 5.24, 4.26], "longitudinal_sound_speed_km_per_s": 4.71, "transverse_sound_speed_km_per_s": 2.44, "mean_sound_speed_km_per_s": 2.74, "debye_temperature_K": 308, "minimum_lattice_thermal_conductivity_W_per_m_K": 0.76}, "ground_state": {"method": "r²SCAN", "program": "dft", "energy_above_hull_meV_per_atom": 0, "magnetic_order": "none"}, "run_times": {"this_property": ["r²SCAN relaxation in a fixed cell for the elastic constants, 5 runs (32 atoms, 48 k-points): from 28 s (4 steps) to 69 s (5 steps) on 16 vCPUs (AMD EPYC), summing to 3.8 min."]}}